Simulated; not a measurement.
{"series": "Pairs of an interstitial H with a defect on a site of Si in β-Si3N4, at the charge -2", "what_changes": "the partner", "about": "These values are gathered from the members' own records, and the series may have further members that aren't given here. A pair of members is compared in the methods that have both. The methods disagree on it if two put it in opposite orders, each by more than any stated margin, and it's otherwise too close to tell if one is within that margin. Signs are counted likewise. A percentage is null where the mean size is within the margin. Agreement between methods doesn't show that they're right.", "quantities": [{"quantity": "the relaxation volume with the Fermi level tied to the valence band's edge, in Å³", "methods_and_checks": ["Plane-wave PAW DFT, from supercells' stresses, with each method on its own lattice. Against measurements, and as a share of their mean size, HSE06 missed the volumes of 12 dopants in Si, Ge, GaAs and diamond by 20% on average, the pressure shifts of 16 levels in Si, Ge, GaAs and InP by 19%, and the traceless dipoles of 6 defects in Si and diamond by 26%, with every clear sign right. Most of those levels' shifts are largely the band's own. No other host was checked, and so no oxide or nitride."], "members": [{"member": "Al on a site of Si", "note": "In the search this pair lay above its separated parts at every Fermi level, so it isn't bound, and would last only while they can't move.", "HSE06": 9.0, "DD-r²SCAN": 8.9, "r²SCAN": 9.2}, {"member": "B on a site of Si", "note": "In the search this pair lay above its separated parts at every Fermi level, so it isn't bound, and would last only while they can't move.", "HSE06": -0.4, "DD-r²SCAN": -0.3, "r²SCAN": -0.2}, {"member": "P on a site of Si", "HSE06": 6.7, "DD-r²SCAN": 6.7, "r²SCAN": 7.0}], "agreement": {"margin": 0.7, "all methods": {"on_each_member's_sign": {"agree": 2, "disagree": 0, "too_close_to_tell": 1}, "on_each_pair's_order": {"agree": 3, "disagree": 0}}, "DD-r²SCAN against HSE06": {"on_each_member's_sign": {"agree": 2, "disagree": 0, "too_close_to_tell": 1}, "on_each_pair's_order": {"agree": 3, "disagree": 0}, "mean_difference": 0.0, "mean_absolute_difference_as_percent_of_the_mean_size": 1.2, "mean_absolute_difference_in_changes_between_members_as_percent_of_their_mean_size": 2.1}, "r²SCAN against HSE06": {"on_each_member's_sign": {"agree": 2, "disagree": 0, "too_close_to_tell": 1}, "on_each_pair's_order": {"agree": 3, "disagree": 0}, "mean_difference": 0.233, "mean_absolute_difference_as_percent_of_the_mean_size": 4.3, "mean_absolute_difference_in_changes_between_members_as_percent_of_their_mean_size": 1.1}}}]}